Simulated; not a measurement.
{"formula": "Sr4Au9Al13", "space_group": "P-6m2", "property": "Bader charges", "method": {"name": "r²SCAN, with Bader's analysis of the density", "program": "our DFT code", "known_error": "In our tests on over 100 crystals, our DFT code's and VASP's mean charges of an element differed by 0.01 e in the median, and by about 0.3 e at most, in perchlorates, where our DFT code's match a calculation with all the electrons."}, "notes": ["Sites are numbered by element in the order of the structure's list, and are given only where an element's atoms differ by 0.05 e or more.", "A Bader charge is not an oxidation state: in a salt it's usually smaller, and in an alloy it also counts how the atoms share the space.", "Our own script averages the atoms' charges, and gives any maximum of the density on a bond between two like atoms of a non-metal or metalloid to those atoms.", "Electrons between the atoms, as in an electride, count as an atom's unless the density has a maximum there.", "The values leave out spin–orbit coupling."], "values": {"mean_charges_e": {"Sr": 1.39, "Au": -2.84, "Al": 1.54}, "charges_of_unlike_sites_e": {"Au1": -2.96, "Au2": -2.24, "Au3": -3.32, "Al1": 1.22, "Al2": 1.54, "Al3": 1.51, "Al4": 1.61}, "mean_basin_volumes_Å3": {"Sr": 18.4, "Au": 34.9, "Al": 10.0}}, "structure": {"cell": {"a": 11.806, "c": 4.284}, "sites": [["Sr", "1a", 0, 0, 0], ["Sr", "3k", 0.4623, 0.5377, 0.5], ["Au", "3j", 0.2081, 0.7919, 0], ["Au", "3j", 0.5818, 0.4182, 0], ["Au", "3k", 0.874, 0.126, 0.5], ["Al", "1c", "1/3", "2/3", 0], ["Al", "3k", 0.134, 0.866, 0.5], ["Al", "3k", 0.7479, 0.2521, 0.5], ["Al", "6l", 0.3223, 0.0438, 0]], "relaxed_in": "r²SCAN", "starting_structure": "a guess, made by putting other elements into another crystal's structure, and relaxing or resizing it with learned potentials"}, "ground_state": {"method": "r²SCAN", "program": "our DFT code", "energy_above_hull_meV_per_atom": 0, "magnetic_order": "none"}, "run_times": {"this_property": ["Our DFT code, r²SCAN single point with Bader charges (26 atoms, 300 k-points): 25 s on 16 vCPUs (AMD EPYC)."]}}